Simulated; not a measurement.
{"property": "how strain changes a point defect's energies", "host": "wurtzite AlN", "formula": "AlN", "defect": "Ir on a site of Al", "symbol": "Ir_Al", "method": "Plane-wave PAW DFT, in a supercell of 300 sites with one k-point at Γ, Gaussian smearing of 0.01 eV and no symmetry, at 0 K and without vibrations, dispersion or spin–orbit coupling. Each charge starts from its own lowest site, structure and spin, which a search of many sites, rebonded shapes and random moves had found in r²SCAN and HSE06, without strain. HSE06 relaxed the atoms to 0.005 eV/Å without strain, and to 0.01 at each strain of the series. DD-r²SCAN and r²SCAN each moved the atoms again, without strain. Each method has its own lattice and elastic constants, and its cutoff's middle is 510 eV in HSE06, 570 eV in DD-r²SCAN and 570 eV in r²SCAN. DD-r²SCAN is a dielectric-dependent global hybrid on r²SCAN, whose 23.6% of exact exchange is the inverse of r²SCAN's optical permittivity. G₀W₀ gives only the slope of the host's gap, on r²SCAN's orbitals and lattice and among 6×6×2 k-points, and warned that its gap or screening isn't converged. Each relaxed cell was searched for lower electronic states, with an open shell's net spin held. A strained one starts from the unstrained structure and magnetic order, so another form may come lower under strain. Dipoles come from the stress less the perfect supercell's, averaged over the defect's own symmetry. Charged formation energies have Kumagai and Oba's correction, with r²SCAN's static permittivity and its slope in the strain. Their dipoles take the band edge's own slope, in place of the program's estimated offset.", "known_error": "Against measurements, and as a share of their mean size, HSE06 missed the volumes of 12 dopants in Si, Ge, GaAs and diamond by 20% on average, the pressure shifts of 16 levels in Si, Ge, GaAs and InP by 19%, and the traceless dipoles of 6 defects in Si and diamond by 26%, with every clear sign right. Most of those levels' shifts are largely the band's own. No other host was checked, and so no oxide or nitride.", "definitions": "Strain and stress are positive in tension. The conventional cell's a lies along x and its b in the plane of x and y, and tensors are listed as xx, yy, zz, yz, xz and xy. The elastic dipole is minus the formation energy's slope in the strain, with the atoms' chemical potentials fixed. The relaxation volume is that energy's slope in the pressure, where 1 Å³ is 6.24 meV/GPa. It's the crystal's change of volume at a fixed number of sites. An atom's listed neighbours are only its nearest, and may leave out bonds that are over about a tenth longer. A charged defect's values depend on where its electrons go, and have the Fermi level tied to the valence band's top unless they name the conduction band. Where a strain splits either edge, dipoles and slopes take its mean, while the series takes the highest valence state and the lowest conduction one. Under biaxial strain the crystal is a film on the named plane with a free face, and under uniaxial stress a bar along the named direction with free sides, both by linear elasticity. Slopes are for the printed orientation under each equivalent plane or direction. The series takes at each sign the one that lowers the energy most, as if the defect could turn. Each charge is oriented and turned by itself, so the difference of two charges' printed slopes needn't be a level's. The values hold only for the printed form and its copies under the host's symmetry. Any form on an unlike site or along an unlike bond (basal instead of along c, or the reverse) wasn't strained, though it can lie close in energy and have slopes of the other sign.", "notes": ["By the search it can also take the charge -4, -3, -2 and -1, at which it wasn't strained."], "host_crystal": {"space_group": "P6_3mc", "a_b_c_Å": {"HSE06": [3.105, 3.105, 4.968], "DD-r²SCAN": [3.094, 3.094, 4.951], "r²SCAN": [3.107, 3.107, 4.979]}, "volume_per_atom_Å3": {"HSE06": 10.37, "DD-r²SCAN": 10.26, "r²SCAN": 10.41}, "bulk_modulus_GPa": {"HSE06": 212, "DD-r²SCAN": 220, "r²SCAN": 210}, "elastic_constants_in_HSE06_GPa": {"C11": 406, "C12": 140, "C13": 110, "C33": 381, "C44": 123, "C66": 133}, "band_gap_eV": {"HSE06": 5.62, "DD-r²SCAN": 6.79, "r²SCAN": 4.91}, "gap_under_pressure_meV_per_GPa": {"HSE06": 43.7, "DD-r²SCAN": 43.8, "r²SCAN": 42.1, "G₀W₀": 47.5}, "dipole_to_add_per_unit_charge_for_the_conduction_band_in_HSE06_eV": [12.2, 12.2, 4.4, 0.0, 0.0, 0.0]}, "states": [{"charge": 2, "net_spin_μB": 0, "structure_in_HSE06": {"point_group_within_0.1_Å": "3m", "in_words": "One Ir has 4 N at 1.91 to 2.03 Å, and lies 0.23 Å from a site of Al, which in the perfect crystal has 4 neighbours at a mean 1.89 Å.", "nearest_atoms_Å": ["Ir 0.00 0.00 0.00", "N 1.62 -0.93 -0.38", "N -1.62 -0.93 -0.38", "N 0.00 1.87 -0.38", "N 0.00 0.00 2.03"]}, "Bader_charges_and_volumes_in_HSE06": "Ir +1.35 e and 14.2 Å³; the perfect host's Al +2.48 e and 3.7 Å³; the perfect host's N -2.48 e and 17.0 Å³", "elastic_dipole_eV": {"HSE06": [1.5, 1.5, 12.7, 0.0, 0.0, 0.0], "DD-r²SCAN": [1.6, 1.6, 13.1, 0.0, 0.0, 0.0], "r²SCAN": [1.9, 1.9, 14.3, 0.0, 0.0, 0.0]}, "relaxation_volume_Å3": {"HSE06": 4.3, "DD-r²SCAN": 4.3, "r²SCAN": 5.0}, "relaxation_volume_with_the_Fermi_level_at_the_conduction_band_Å3": {"HSE06": 18.3, "DD-r²SCAN": 18.4, "r²SCAN": 18.5}, "slopes_of_the_formation_energy": {"meV_per_%_of_biaxial_strain": {"(0 0 1)": {"HSE06": 44, "DD-r²SCAN": 42, "r²SCAN": 41}}, "meV_per_%_of_strain_under_uniaxial_stress": {"[1 0 0], [1 1 0], [0 1 0]": {"HSE06": 16, "DD-r²SCAN": 15, "r²SCAN": 15}}}}, {"charge": 1, "net_spin_μB": 1, "structure_in_HSE06": {"point_group_within_0.04_Å": "m", "in_words": "One Ir has 4 N at 1.97 to 2.06 Å, and lies 0.25 Å from a site of Al, which in the perfect crystal has 4 neighbours at a mean 1.89 Å. The largest moments, in μB, are 0.56 on Ir.", "nearest_atoms_Å": ["Ir 0.00 0.00 0.00", "N 1.67 -0.96 -0.38", "N -0.12 1.95 -0.37", "N -1.75 -0.87 -0.37", "N -0.04 0.03 2.06"]}, "Bader_charges_and_volumes_in_HSE06": "Ir +1.13 e and 15.2 Å³", "elastic_dipole_eV": {"HSE06": [7.1, 3.8, 5.3, -0.2, 0.3, -2.8], "DD-r²SCAN": [7.6, 4.3, 5.5, -0.2, 0.3, -2.9], "r²SCAN": [7.4, 4.2, 6.6, -0.2, 0.4, -2.8]}, "relaxation_volume_Å3": {"HSE06": 4.1, "DD-r²SCAN": 4.2, "r²SCAN": 4.7}, "relaxation_volume_with_the_Fermi_level_at_the_conduction_band_Å3": {"HSE06": 11.1, "DD-r²SCAN": 11.2, "r²SCAN": 11.4}, "slopes_of_the_formation_energy": {"meV_per_%_of_biaxial_strain": {"(0 0 1)": {"HSE06": -79, "DD-r²SCAN": -87, "r²SCAN": -81}}, "meV_per_%_of_strain_under_uniaxial_stress": {"[1 0 0], [0 1 0]": {"HSE06": -49, "DD-r²SCAN": -52, "r²SCAN": -49}, "[1 1 0]": {"HSE06": 14, "DD-r²SCAN": 12, "r²SCAN": 12}}}}, {"charge": 0, "net_spin_μB": 2, "structure_in_HSE06": {"point_group_within_0.04_Å": "3m", "in_words": "One Ir has 4 N at 2.06 to 2.07 Å, and lies 0.20 Å from a site of Al, which in the perfect crystal has 4 neighbours at a mean 1.89 Å. The largest moments, in μB, are 1.20 on Ir, 0.15 on N, 0.15 on N and 0.15 on N.", "nearest_atoms_Å": ["Ir 0.00 0.00 0.00", "N 0.00 0.00 2.06", "N 1.75 -1.01 -0.42", "N -1.75 -1.01 -0.42", "N 0.00 2.02 -0.42"]}, "Bader_charges_and_volumes_in_HSE06": "Ir +0.88 e and 16.6 Å³", "elastic_dipole_eV": {"HSE06": [11.2, 11.2, 0.0, 0.0, 0.0, 0.0], "DD-r²SCAN": [11.8, 11.8, 0.7, 0.0, 0.0, 0.0], "r²SCAN": [11.2, 11.2, 1.4, 0.0, 0.0, 0.0]}, "relaxation_volume_Å3": {"HSE06": 5.3, "DD-r²SCAN": 5.5, "r²SCAN": 5.7}, "slopes_of_the_formation_energy": {"meV_per_%_of_biaxial_strain": {"(0 0 1)": {"HSE06": -224, "DD-r²SCAN": -233, "r²SCAN": -216}}, "meV_per_%_of_strain_under_uniaxial_stress": {"[1 0 0], [1 1 0], [0 1 0]": {"HSE06": -79, "DD-r²SCAN": -83, "r²SCAN": -77}}}}], "levels": [{"transition": "(+2/+1)", "above_the_valence_band_eV": {"HSE06": 1.57, "DD-r²SCAN": 1.97, "r²SCAN": 1.14}, "growth_of_its_distance_from_the_valence_band_meV_per_GPa": {"HSE06": -1, "DD-r²SCAN": -1, "r²SCAN": -2}, "growth_of_its_distance_from_the_conduction_band_meV_per_GPa": {"HSE06": 45, "DD-r²SCAN": 45, "r²SCAN": 44}}, {"transition": "(+1/0)", "above_the_valence_band_eV": {"HSE06": 2.29, "DD-r²SCAN": 2.72, "r²SCAN": 1.84}, "growth_of_its_distance_from_the_valence_band_meV_per_GPa": {"HSE06": 7, "DD-r²SCAN": 8, "r²SCAN": 7}, "growth_of_its_distance_from_the_conduction_band_meV_per_GPa": {"HSE06": 36, "DD-r²SCAN": 35, "r²SCAN": 35}}], "agreement_of_the_methods": "Each of the defect's volumes and slopes has 3 methods. Of the 15 that aren't close to zero, they agree on every sign, and their range is a median 7% of the largest size. They agree on the order of the charges' volumes.", "series_in_HSE06": {"hydrostatic_pressure": {"volume_change_%": [-1.5, 0.0, 1.5], "pressure_GPa": [3.27, 0.0, -3.08], "band_gap_eV": [5.761, 5.623, 5.485], "charge_+2": {"change_in_formation_energy_meV": [86, 0, -84], "the_same_at_the_conduction_band_meV": [363, 0, -360], "mean_distance_from_Ir_to_its_4_nearest_N_Å": [1.932, 1.936, 1.94]}, "charge_+1": {"change_in_formation_energy_meV": [83, 0, -80], "the_same_at_the_conduction_band_meV": [221, 0, -218], "mean_distance_from_Ir_to_its_4_nearest_N_Å": [1.994, 1.999, 2.005]}, "charge_0": {"change_in_formation_energy_meV": [106, 0, -104], "mean_distance_from_Ir_to_its_4_nearest_N_Å": [2.059, 2.066, 2.072]}, "(+2/+1)_above_the_valence_band_eV": [1.568, 1.572, 1.576], "(+1/0)_above_the_valence_band_eV": [2.313, 2.29, 2.267]}, "biaxial_strain_on_(0 0 1)": {"strain_%": [-2.0, -1.0, 0.0, 1.0, 2.0], "stress_GPa": [-10.51, -5.05, 0.0, 4.65, 8.92], "volume_change_per_unit_strain": 1.42, "band_gap_eV": [6.014, 5.84, 5.623, 5.405, 5.189], "rise_of_the_valence_top_beyond_its_mean_slope_meV": [28, -2, 0, -4, -15], "charge_+2": {"change_in_formation_energy_meV": [-43, -50, 0, 33, 50], "the_same_at_the_conduction_band_meV": [740, 384, 0, -402, -817], "mean_distance_from_Ir_to_its_4_nearest_N_Å": [1.92, 1.928, 1.936, 1.943, 1.949]}, "charge_+1": {"change_in_formation_energy_meV": [182, 77, 0, -83, -170], "the_same_at_the_conduction_band_meV": [573, 294, 0, -301, -604], "mean_distance_from_Ir_to_its_4_nearest_N_Å": [1.98, 1.99, 1.999, 2.008, 2.016]}, "charge_0": {"change_in_formation_energy_meV": [423, 220, 0, -225, -447], "mean_distance_from_Ir_to_its_4_nearest_N_Å": [2.04, 2.053, 2.066, 2.077, 2.089]}, "(+2/+1)_above_the_valence_band_eV": [1.797, 1.699, 1.572, 1.455, 1.351], "(+1/0)_above_the_valence_band_eV": [2.531, 2.433, 2.29, 2.149, 2.013]}, "uniaxial_stress_along_[1 0 0]_unless_another_is_named": {"strain_%": [-1.0, 0.0, 1.0], "stress_GPa": [-3.53, 0.0, 3.35], "volume_change_per_unit_strain": 0.51, "band_gap_eV": [5.698, 5.623, 5.544], "charge_+2": {"change_in_formation_energy_meV": [-17, 0, 13], "the_same_at_the_conduction_band_meV": [134, 0, -145], "mean_distance_from_Ir_to_its_4_nearest_N_Å": [1.933, 1.936, 1.938]}, "charge_+1": {"direction": ["[1 1 0]", null, "[1 0 0]"], "change_in_formation_energy_meV": [-16, 0, -66], "the_same_at_the_conduction_band_meV": [59, 0, -144], "mean_distance_from_Ir_to_its_4_nearest_N_Å": [1.996, 1.999, 2.003]}, "charge_0": {"change_in_formation_energy_meV": [75, 0, -83], "mean_distance_from_Ir_to_its_4_nearest_N_Å": [2.061, 2.066, 2.07]}, "(+2/+1)_above_the_valence_band_eV": [1.573, 1.572, 1.493], "(+1/0)_above_the_valence_band_eV": [2.381, 2.29, 2.273]}}, "run_times": ["HSE06 relaxation and search for lower states of the perfect supercell, in the DFT code (300 atoms): 30 s on one H100.", "HSE06 relaxation and search for lower states, in the DFT code, 3 runs (300 atoms): 37 to 49 s each on one H200.", "HSE06 relaxations and searches for lower states under strain of the perfect supercell, in the DFT code, 4 runs (300 atoms): 50 to 97 s each on one H200.", "HSE06 relaxations and searches for lower states under strain, in the DFT code, 3 runs (300 atoms): 240 to 272 s each on one H200.", "DD-r²SCAN relaxation and search for lower states of the perfect supercell, in the DFT code (300 atoms): 43 s on one H200.", "DD-r²SCAN relaxation and search for lower states, in the DFT code, 3 runs (300 atoms): 54 to 71 s each on one H200.", "r²SCAN relaxation and search for lower states of the perfect supercell, in the DFT code (300 atoms): 66 s on 16 vCPUs (AMD EPYC).", "r²SCAN relaxation and search for lower states, in the DFT code, 3 runs (300 atoms): 134 to 355 s each on 16 vCPUs (AMD EPYC, Intel Xeon)."]}